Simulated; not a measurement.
{"series": "Adsorption of O3 on bare Al₂O₃", "what_changes": "its form and face", "about": "These values are gathered from the members' own records, and the series may have further members that aren't given here. A pair of members is compared in the methods that have both. The methods disagree on it if two put it in opposite orders, each by more than any stated margin, and it's otherwise too close to tell if one is within that margin. Signs are counted likewise. A percentage is null where the mean size is within the margin. Agreement between methods doesn't show that they're right.", "quantities": [{"quantity": "adsorption energy, in eV", "methods_and_checks": ["Plane-wave PAW DFT, with one adsorbate in a periodic slab's cell. A learned potential proposed the poses, r²SCAN+rVV10 relaxed the best, and the other functionals took its lowest structure, which they relaxed again on metals and left as it was elsewhere, so another form may be lower in them. Each value is for the lowest structure found in which the adsorbate stays whole, counted from the clean slab and the free adsorbate, and is negative for binding. A member that reacted in every start, or in effect in its lowest structure, is missing. Reactions weren't searched for and no barrier was calculated, so a member with no remark on a lower product may be only metastable too. Members can also differ in their cell, as each one's coverage shows, and unlike surfaces in their slab's thickness and in how fully they're ended."], "members": [{"member": "bare α-Al₂O₃(0001)", "note": "0.7 per nm²; O bonded to the surface's Al at 1.90 Å", "r²SCAN+rVV10": -1.19, "rev-vdW-DF2": -1.13, "RPBE-D3": -0.96, "HSE06-D3": -0.69, "ωB97M-V": -0.59}, {"member": "bare α-Al₂O₃(1-102)", "note": "0.8 per nm²; O bonded to the surface's Al at 1.94 Å; its own record has a doubt", "r²SCAN+rVV10": -1.38, "rev-vdW-DF2": -1.23, "RPBE-D3": -1.0, "HSE06-D3": -0.74}, {"member": "bare amorphous Al₂O₃", "note": "0.9 per nm²; O bonded to the surface's Al at 1.87 Å; its class is unchecked against measurements. ", "rev-vdW-DF2": -1.05, "RPBE-D3": -0.83, "HSE06-D3": -0.91, "ωB97M-V": -0.79}]}]}